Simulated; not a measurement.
{"formula": "MnAs4", "space_group": "C2/m", "property": "plasma frequency and Fermi velocity", "method": {"name": "r²SCAN", "program": "The DFT code and BoltzTraP2 26.3.1", "known_error": "In our tests on 28 metals, its plasma frequencies missed the measured ones by 13% in the median and were mostly too high, most of all in the magnets Fe and FeSn, at 1.7 and 2.6 times the measured."}, "notes": ["BoltzTraP2 interpolated the bands from 2769 irreducible k-points. The sums over the Fermi surface are at 300 K, without spin–orbit coupling. The plasma frequency is Drude's, unscreened. All electrons are taken to have one mean free path λ, which isn't calculated. Correlations that make electrons heavier are left out.", "These are the figures of the magnetic order that is given, and can change much with that order.", "The remaining notes are on the crystal's structure and ground state.", "r²SCAN can give a metal moments that are too large, or that the real one lacks, and can choose the wrong order."], "caution": "The crystal's structure or ground state is in some doubt; see the notes after the results.", "structure": {"cell": {"a": 10.935, "b": 3.893, "c": 5.259, "beta": 106.01}, "sites": [["Mn", "2a", 0, 0, 0], ["As", "4i", 0.2306, 0, 0.3377], ["As", "4i", 0.4404, 0, 0.2598]], "relaxed_in": "r²SCAN", "starting_structure": "a guess, made by putting other elements into another crystal's structure, and relaxing or resizing it with learned potentials"}, "values": {"plasma_frequency_eV": 2.56, "rms_fermi_velocity_1e5_m_per_s": 3.85, "resistivity_times_mean_free_path_1e-16_ohm_m2": 33.0, "lowest_plasma_frequency_eV": 1.17, "highest_plasma_frequency_eV": 3.42, "resistivity_times_mean_free_path_along_best_axis_1e-16_ohm_m2": 19.0, "resistivity_times_mean_free_path_along_worst_axis_1e-16_ohm_m2": 126}, "ground_state": {"method": "r²SCAN", "program": "dft", "energy_above_hull_meV_per_atom": 74, "magnetic_order": "antiferromagnetic"}, "notes_on_the_results": {"notes": ["The plasma frequency is 3.42 eV along b, 2.56 at 28° from [101] and 1.17 at 12° from [10−1], with a root mean square of 2.56. On their own k-mesh, these sums have 0.36 states per eV and atom at the Fermi level.", "The resistivity times λ is 19.0 × 10⁻¹⁶ Ω m² along b, 32.8 at 30° from [101] and 126 at 10° from [10−1], with a harmonic mean of 33.0.", "The remaining notes are on the crystal's structure and ground state.", "In its magnetic order, a distortion shifts atoms by up to 0.01 Å, which is averaged out in the structure that is given."]}, "run_times": {"this_property": ["r²SCAN single point with band energies, 15 runs (20 atoms, 256 k-points, spin-polarised): from 95 s (bands at 60 k-points) to 5.7 min (bands at 503 k-points) on 16 vCPUs (Intel Xeon), summing to 62 min.", "BoltzTraP2, band interpolation and Boltzmann transport, 5 runs (20 atoms, 14 bands): from 3 s (60 irreducible k-points) to 45 s (2,769 irreducible k-points) on 4 vCPUs (AMD EPYC), summing to 63 s.", "Together these used 17 vCPU-hours."]}}